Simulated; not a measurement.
{"formula": "GeNb2O6", "space_group": "R3", "property": "orbital make-up of the electronic states", "method": {"name": "r²SCAN, with Löwdin's projections of the states", "program": "our DFT code", "known_error": "In our tests on 61 crystals, our DFT code and VASP agreed within 0.05 eV on a centre and 1 point on a share nine times in ten, but another choice of orbitals often changes a share by 10 to 60% of itself, and typically moves a centre by 0.1 eV, or by 0.3 for an early metal's d and 0.7 for a metal's p."}, "notes": ["Our DFT code projects the states on free atoms' orbitals, made orthogonal by Löwdin's method, and our own script averages over energy, so counts and shares are approximate.", "A shell's centre is the mean energy of the middle 80% of its filled states, over all its element's atoms, and its marks are the means around their 10% and 90% points. Its count includes its share of the bonds, so a formally empty shell has one too.", "What a shell has below the lowest energy that is counted, as in the 2s bands of N, O and F, is left out, so its count can be short.", "Energies are from the valence-band top, and states are counted down to −12 eV, or −17 for Ge 4s. A shell may have gaps between its marks, so its centre is a mean and needn't be a level. Weight in a distant band can pull a mark far out, and the centre too.", "The shares of the highest filled and the lowest empty state are means over any states that are degenerate with them. Those within 0.3 eV can differ, since a flatter band nearby can outweigh that state.", "The rest of the states lies in shells that aren't named, such as most elements' outer s, or in no orbital, as between the atoms. Most metals' empty p shells aren't projected on, so their neighbours' counts and shares take in part of that weight.", "The remaining notes are on the crystal's structure and ground state.", "The gap in r²SCAN is typically 20 to 30% too narrow, by our tests."], "caution": "The crystal's structure or ground state is in some doubt; see the notes after the results.", "structure": {"cell": {"a": 10.488, "c": 11.602}, "sites": [["Ge", "3a", 0, 0, 0], ["Ge", "3a", 0, 0, 0.2357], ["Ge", "3a", 0, 0, 0.5684], ["Nb", "9b", 0.0031, 0.657, 0.8131], ["Nb", "9b", 0.017, 0.3392, 0.1092], ["O", "9b", 0.0214, 0.5107, 0.428], ["O", "9b", 0.0514, 0.6772, 0.9641], ["O", "9b", 0.0508, 0.3797, 0.9576], ["O", "9b", 0.0836, 0.1675, 0.113], ["O", "9b", 0.1814, 0.3651, 0.4883], ["O", "9b", 0.194, 0.0979, 0.4863]], "relaxed_in": "r²SCAN", "starting_structure": "a guess, made by putting other elements into another crystal's structure, and relaxing or resizing it with learned potentials"}, "values": {"filled_shells": {"Ge 4s": {"electrons_per_atom": 1.7, "centre_eV": -4.64, "lower_mark_eV": -7.9, "upper_mark_eV": -0.2}, "Ge 4p": {"electrons_per_atom": 1.1, "centre_eV": -2.97, "lower_mark_eV": -5.5, "upper_mark_eV": -0.3}, "Nb 4d": {"electrons_per_atom": 2.5, "centre_eV": -4.29, "lower_mark_eV": -5.8, "upper_mark_eV": -2.3}, "O 2p": {"electrons_per_atom": 4.8, "centre_eV": -3.16, "lower_mark_eV": -5.6, "upper_mark_eV": -1.3}}, "shares_within_0.3_eV_of_the_valence_band_top_percent": {"O 2p": 50, "Ge 4s": 28, "Ge 4p": 14, "Nb 4d": 4, "the rest": 4}, "shares_within_0.3_eV_of_the_conduction_band_bottom_percent": {"Nb 4d": 88, "O 2p": 8, "Ge 4p": 2, "the rest": 2}, "shares_of_the_highest_filled_state_percent": {"O 2p": 52, "Ge 4s": 27, "Ge 4p": 13, "Nb 4d": 3, "the rest": 5}, "shares_of_the_lowest_empty_state_percent": {"Nb 4d": 86, "O 2p": 9, "Ge 4p": 2, "the rest": 2}}, "ground_state": {"method": "r²SCAN", "program": "our DFT code", "energy_above_hull_meV_per_atom": 72, "magnetic_order": "none"}, "notes_on_the_results": {"notes": ["The remaining notes are on the crystal's structure and ground state.", "Another structure of this formula, one built by analogy with a form of SnNb₂O₆, in space group Cc, lies 55 meV per atom below the crystal."]}, "run_times": {"this_property": ["Our DFT code, r²SCAN single point with density of states (27 atoms, 4×4×4 k-mesh, 8×8×8 k-mesh for the density of states): 78 s on 16 vCPUs (AMD EPYC)."]}}